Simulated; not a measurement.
{"series": "Wet etching by H₂PO₄⁻, with 3 further water molecules: Si–OSiH₃, with OSiH₃ or CH₃ on the centre", "what_changes": "the number of CH₃ groups on the centre", "about": "These values are gathered from the members' own records, and the series may have further members that aren't given here. A pair of members is compared in the methods that have both. The methods disagree on it if two put it in opposite orders, each by more than any stated margin, and it's otherwise too close to tell if one is within that margin. Signs are counted likewise. A percentage is null where the mean size is within the margin. Agreement between methods doesn't show that they're right.", "quantities": [{"quantity": "the free-energy barrier at 25 °C, in kJ/mol, as the largest rise from the separate reactants, their complex or an intermediate", "methods_and_checks": ["Each cluster is a free molecule, whose name gives the bond that breaks after a dash, or as atoms 1 and 2 of its SMILES, and one step's rate isn't a film's etch rate. The functionals' values are def2-TZVPD single points by PySCF 2.15.1, in SMD water unless another continuum is named, on B3LYP-D4's structures, which a learned potential proposed, and with B3LYP-D4's vibrations. Any CCSD(T) is Psi4 1.11's DLPNO, with MP2's correction to the basis limit and ωB97M-V's solvation. The separate reactants are the cluster alone, and the etchant with its waters, each at 1 mol/L but for water, which is pure. Every method's barrier is along the path whose top is the lowest found by ωB97M-V, though it may start from a minimum beside that path, and every method's highest free energy is on that same path, which needn't be the lowest by the other methods. These calculations missed their check against measurements. ωB97M-V's barriers are 13 kJ/mol (17%) off on average for molecules in water, and order 49 of 53 clearly different pairs rightly, but its differences are about as far off as the measured ones are large. Against films' etch rates it's 27 kJ/mol (30%) off for Si, Ge and their compounds, and 44 (54%) too low for metals' oxides. It orders only 24 of 35 clear pairs of films rightly, and wrongly makes nitride faster than silica in dilute HF, and Ge slower than Si in H₂O₂."], "members": [{"member": "Si(OSiH₃)₃–OSiH₃", "note": "Associative.", "ωB97M-V": 59.7, "PBE0-D3(BJ)": 61.1, "r²SCAN-D4": 58.3, "LC-ωPBE-D3(BJ)": 52.2, "ωB97M-V in C-PCM": 63.0}, {"member": "Si(OSiH₃)₂(CH₃)–OSiH₃", "note": "Associative.", "ωB97M-V": 76.2, "PBE0-D3(BJ)": 74.7, "r²SCAN-D4": 69.0, "LC-ωPBE-D3(BJ)": 74.3, "ωB97M-V in C-PCM": 66.9}, {"member": "Si(OSiH₃)(CH₃)₂–OSiH₃", "note": "Associative.", "ωB97M-V": 86.7, "PBE0-D3(BJ)": 83.7, "r²SCAN-D4": 79.8, "LC-ωPBE-D3(BJ)": 85.1, "ωB97M-V in C-PCM": 77.9}, {"member": "Si(CH₃)₃–OSiH₃", "note": "Direct.", "ωB97M-V": 115.0, "PBE0-D3(BJ)": 119.5, "r²SCAN-D4": 114.4, "LC-ωPBE-D3(BJ)": 119.5, "ωB97M-V in C-PCM": 117.5}], "agreement": {"margin": 4.0, "all methods": {"on_each_member's_sign": {"agree": 4, "disagree": 0}, "on_each_pair's_order": {"agree": 5, "disagree": 0, "too_close_to_tell": 1}}, "PBE0-D3(BJ) against ωB97M-V": {"on_each_member's_sign": {"agree": 4, "disagree": 0}, "on_each_pair's_order": {"agree": 6, "disagree": 0}, "mean_difference": 0.35, "mean_absolute_difference_as_percent_of_the_mean_size": 3.1, "mean_absolute_difference_in_changes_between_members_as_percent_of_their_mean_size": 14.4}, "r²SCAN-D4 against ωB97M-V": {"on_each_member's_sign": {"agree": 4, "disagree": 0}, "on_each_pair's_order": {"agree": 6, "disagree": 0}, "mean_difference": -4.03, "mean_absolute_difference_as_percent_of_the_mean_size": 4.8, "mean_absolute_difference_in_changes_between_members_as_percent_of_their_mean_size": 14.3}, "LC-ωPBE-D3(BJ) against ωB97M-V": {"on_each_member's_sign": {"agree": 4, "disagree": 0}, "on_each_pair's_order": {"agree": 6, "disagree": 0}, "mean_difference": -1.63, "mean_absolute_difference_as_percent_of_the_mean_size": 4.6, "mean_absolute_difference_in_changes_between_members_as_percent_of_their_mean_size": 20.6}, "ωB97M-V in C-PCM against ωB97M-V": {"on_each_member's_sign": {"agree": 4, "disagree": 0}, "on_each_pair's_order": {"agree": 5, "disagree": 0, "too_close_to_tell": 1}, "mean_difference": -3.07, "mean_absolute_difference_as_percent_of_the_mean_size": 7.1, "mean_absolute_difference_in_changes_between_members_as_percent_of_their_mean_size": 27.8}}}, {"quantity": "the path's highest free energy above the separate reactants at 25 °C, in kJ/mol", "methods_and_checks": ["Each cluster is a free molecule, whose name gives the bond that breaks after a dash, or as atoms 1 and 2 of its SMILES, and one step's rate isn't a film's etch rate. The functionals' values are def2-TZVPD single points by PySCF 2.15.1, in SMD water unless another continuum is named, on B3LYP-D4's structures, which a learned potential proposed, and with B3LYP-D4's vibrations. Any CCSD(T) is Psi4 1.11's DLPNO, with MP2's correction to the basis limit and ωB97M-V's solvation. The separate reactants are the cluster alone, and the etchant with its waters, each at 1 mol/L but for water, which is pure. Every method's barrier is along the path whose top is the lowest found by ωB97M-V, though it may start from a minimum beside that path, and every method's highest free energy is on that same path, which needn't be the lowest by the other methods. These calculations missed their check against measurements. ωB97M-V's barriers are 13 kJ/mol (17%) off on average for molecules in water, and order 49 of 53 clearly different pairs rightly, but its differences are about as far off as the measured ones are large. Against films' etch rates it's 27 kJ/mol (30%) off for Si, Ge and their compounds, and 44 (54%) too low for metals' oxides. It orders only 24 of 35 clear pairs of films rightly, and wrongly makes nitride faster than silica in dilute HF, and Ge slower than Si in H₂O₂."], "members": [{"member": "Si(OSiH₃)₃–OSiH₃", "ωB97M-V": 59.7, "PBE0-D3(BJ)": 61.1, "r²SCAN-D4": 58.3, "LC-ωPBE-D3(BJ)": 52.2, "ωB97M-V in C-PCM": 63.0}, {"member": "Si(OSiH₃)₂(CH₃)–OSiH₃", "ωB97M-V": 76.2, "PBE0-D3(BJ)": 74.7, "r²SCAN-D4": 69.0, "LC-ωPBE-D3(BJ)": 74.3, "ωB97M-V in C-PCM": 66.9}, {"member": "Si(OSiH₃)(CH₃)₂–OSiH₃", "ωB97M-V": 86.7, "PBE0-D3(BJ)": 83.7, "r²SCAN-D4": 79.8, "LC-ωPBE-D3(BJ)": 85.1, "ωB97M-V in C-PCM": 77.9}, {"member": "Si(CH₃)₃–OSiH₃", "ωB97M-V": 115.0, "PBE0-D3(BJ)": 119.5, "r²SCAN-D4": 114.4, "LC-ωPBE-D3(BJ)": 119.5, "ωB97M-V in C-PCM": 117.5}], "agreement": {"margin": 4.0, "all methods": {"on_each_member's_sign": {"agree": 4, "disagree": 0}, "on_each_pair's_order": {"agree": 5, "disagree": 0, "too_close_to_tell": 1}}, "PBE0-D3(BJ) against ωB97M-V": {"on_each_member's_sign": {"agree": 4, "disagree": 0}, "on_each_pair's_order": {"agree": 6, "disagree": 0}, "mean_difference": 0.35, "mean_absolute_difference_as_percent_of_the_mean_size": 3.1, "mean_absolute_difference_in_changes_between_members_as_percent_of_their_mean_size": 14.4}, "r²SCAN-D4 against ωB97M-V": {"on_each_member's_sign": {"agree": 4, "disagree": 0}, "on_each_pair's_order": {"agree": 6, "disagree": 0}, "mean_difference": -4.03, "mean_absolute_difference_as_percent_of_the_mean_size": 4.8, "mean_absolute_difference_in_changes_between_members_as_percent_of_their_mean_size": 14.3}, "LC-ωPBE-D3(BJ) against ωB97M-V": {"on_each_member's_sign": {"agree": 4, "disagree": 0}, "on_each_pair's_order": {"agree": 6, "disagree": 0}, "mean_difference": -1.63, "mean_absolute_difference_as_percent_of_the_mean_size": 4.6, "mean_absolute_difference_in_changes_between_members_as_percent_of_their_mean_size": 20.6}, "ωB97M-V in C-PCM against ωB97M-V": {"on_each_member's_sign": {"agree": 4, "disagree": 0}, "on_each_pair's_order": {"agree": 5, "disagree": 0, "too_close_to_tell": 1}, "mean_difference": -3.07, "mean_absolute_difference_as_percent_of_the_mean_size": 7.1, "mean_absolute_difference_in_changes_between_members_as_percent_of_their_mean_size": 27.8}}}]}